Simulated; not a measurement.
{"film": "amorphous In–Sn–Zn oxide (In:Sn:Zn = 4:1:1)", "defect": "one H in an oxygen vacancy", "series": "Single H atoms in oxygen vacancies in amorphous In–Sn–Zn oxide (In:Sn:Zn = 4:1:1), from site to site", "method": "Plane-wave PAW DFT in our DFT code, at the one k-point (¼, ¼, ¼) and at the film's own fixed lattice. r²SCAN found the structures, with the middle of a smooth cutoff at 330 eV in the searches and then at 540 eV. HSE06, DD-PBE0 and HISS are single points at those structures, at 510 eV. DD-PBE0 has 1/ε∞ = 0.248 of exact exchange, by the film's calculated ε∞, and HISS is a double range-separated hybrid. An even number of electrons was relaxed without spin, and then tested for a lower magnetic state in r²SCAN, but in the hybrids only at saddles with a narrow gap. \"HSE06, relaxed\" is no single point, but has each structure converged again in HSE06. At each charge DFT relaxed starting structures about the site, and for a full shell that stayed there a learned potential proposed more. The lowest form at the site was taken, which needn't be the lowest in the cell. Where hops were searched, it then settled, step by step, into any lower minimum that it reaches with its electrons kept, either over less than 0.2 eV or, if that minimum is no hop away, by a way no higher than its lowest hop. Values are for the settled form unless they say otherwise. Only forms with the H on metal were searched, and a hydroxyl beside trapped electrons may lie lower, as one did by 1.1 eV in r²SCAN in a cell of amorphous SnO₂. Further electrons count as the defect's if a metal within 4.2 Å of the H has a good share of them, so their trap may be a new bond beside it. Some starts at −1 moved metals, an O or the H by 1 to 3 Å to make room for one, and how fast such a form arises is unknown. The learned potential followed up only the first round of those starts, and only where that gave a new or lower form. A hop moves an O or H by over 1.5 Å to another site, or changes what an H is bonded to. It keeps any trapped electrons at every minimum and saddle on its way, and in r²SCAN has a barrier back of at least 0.15 eV. Its barrier is r²SCAN's highest saddle over the start, with no zero-point energy or correction for images. Where it has several, those within 0.1 eV of that one were tested too, and some lower ones, as where its prefactor is large. Its rate adds the waiting time over any of them that lengthens the wait by a quarter or more in some method. An untested one may still be the slowest. A rate is along that one way, and counts no time in any minimum but the start. A hop's end may fall further. A single hop may be undone, so these aren't the activation energies of diffusion. Climbing-image nudged elastic bands (NEBs) ran towards the likeliest neighbouring minima. A saddle was sought at each hump, and any that converged was relaxed down both sides, until saddles, or NEBs with no hump, joined the two ends, or a few rounds had run. The lowest hops found are given, with each sort of end in turn. Rates are from harmonic transition-state theory with quantum modes and no thermal expansion, times Skodje and Truhlar's tunnelling factor for a parabolic barrier. A prefactor is one saddle's rate divided by exp(−barrier/kT), so it includes the zero-point energy, which the barrier leaves out. Every method's rate has r²SCAN's prefactor, in which any other mode within 15 cm⁻¹ of zero counts as 15. The modes are the whole cell's, at the lower cutoff. Structures and charges are r²SCAN's. A metal counts as bonded to O and to H within 2.65 and 2.45 Å for In, 2.6 and 2.35 Å for Sn and 2.5 and 2.25 Å for Zn. A bond to O is broken or made if it passes that by 0.15 Å on both sides. Coordinates are in Å from the O, the vacant site, the H or the middle of two H.", "film's_making": "The film is modelled by 6 cubic and periodic cells of 150 atoms, with no surface and no hydrogen of their own. They're fully oxidised (In at +3, Sn at +4, Zn at +2), so no cation dopes them, and they have no carriers. A learned potential cooled each from a melt, at 30 K/ps from 1,900 to 700 K, at no pressure. Its cations began mixed at random, and cells so small can't show whether they would separate. r²SCAN relaxed the cells to zero pressure, though a cube keeps a shear stress, mostly of 1 to 2 GPa, and aged them: it put a vacancy (neutral, and +2) or a proton at each O, or a hydride beside each metal atom, relaxed, undid that and relaxed again, and kept forms that were over 0.04 eV lower with no O–O or metal–metal bond. A wider search can still find lower ones. A sputtered or ALD film isn't made so, and its structure may differ.", "known_errors": "A random sample of defects was repeated, across some tens of amorphous oxides of In or Sn with various other cations. At the same structures, 55 r²SCAN barriers differed in VASP by 0.04 eV (root mean square; 5% of their mean). Against the RPA at the same structures, 227 barriers differed by 14% of their mean in r²SCAN, 8% in HSE06, 7% in DD-PBE0 and 18% in HISS (root mean squares). On average r²SCAN's were 7% lower, and HISS's 7% higher. The following tests are of the same methods in amorphous In–Ga–Zn oxides, and not in this film. At 34 sites r²SCAN's search was repeated with twice the effort and another seed. Of their 50 lowest barriers, 37 stayed within 0.05 eV. The rest moved by a median of 24%, and three several-fold, mostly as the defect began in another form. At the full cutoff and with opposite finite differences, 12 hops' r²SCAN prefactors moved by 0.08 of a decade (root mean square; 20%), but the harmonic approximation itself wasn't tested. Converged again in cells eight times as large, in r²SCAN at the lower cutoff, 61 barriers moved by 0.10 eV (root mean square; 12% of their mean), and most where the defect rearranges the film widely. Nine more had saddles whose filled level lay over r²SCAN's conduction edge or within 0.3 eV of it, and at least four of those ionised. Even with their electrons kept at the defect, the nine fell by 25% on average (17% in HSE06 at those structures), and two by over 75%.", "lab_check": "Nothing that this method gives for defects in this film has been checked against measurements. Against six measured amorphous oxides with Sn or Mg, HSE06's gaps were on average 31% too narrow, and HISS's and DD-PBE0's 12 and 15% off (root mean squares). What follows is of the same method in oxides of In, Ga and Zn alone. We found no measured barrier or rate that is known to be this defect's, so these values are unchecked. Models of films' anneals and transistors' drift that were built on like calculations have missed their tests against measurements.", "cell": {"atoms": "In40 Sn10 Zn10 O90", "side_Å": 12.41, "film's_density_g/cm³": 6.72}, "site": "cell 3, site 74 (In2Sn), an O that was chosen at random, apart from its cell's others", "charges": [{"charge": "+1", "start": {"vacant_O_site_in_the_perfect_film": {"its_metals_(and_how_many_O_each_has)": "Sn at 2.00 Å (5 O), In at 2.16 Å (6 O), In at 2.18 Å (6 O)", "Bader_charge_e": -1.28, "electron's_potential_energy_over_the_mean_at_O_eV": 0.47}, "hydrogen_is": "H on metal", "hydrogen": [{"nearest_O_Å": 2.473, "its_metals": "Sn at 1.78 Å (4 O), In at 2.19 Å (5 O)", "Bader_charge_e": -0.43}]}, "search": "50 relaxations at neighbouring places, 45 NEBs and 59 saddles", "ionising": "It can give electrons to the conduction band, as it becomes a hydroxyl. In r²SCAN the lowest such way found has its top 1.28 eV over the start. That is only an upper bound, and has no rate, since the band lies well over its true edge at this k-point.", "hops": [{"hop": "from H on metal to a hydroxyl", "saddles_on_the_way": 2, "H_moves_Å": [2.19], "film's_change": {"furthest_move": "O by 1.29 Å", "move_over_0.5_Å": "4 O and 2 In", "bonds_broken": "4 In–O and 1 Zn–O", "bonds_made": "6 In–O"}, "saddle": {"its_unstable_mode_moves_most": "H", "hydrogen": [{"nearest_O_Å": 1.558, "its_metals": "Sn at 1.85 Å (4 O)", "Bader_charge_e": -0.05}], "atoms_within_3.5_Å_of_the_moving_H_xyz": "H 0.00 0.00 0.00; O 0.58 1.23 0.75; Sn -0.60 -1.73 0.25; In -1.13 0.01 -2.19; In 1.99 1.61 -0.73; O 0.36 -1.68 2.03; O 0.79 0.87 -2.43; O 2.53 -0.98 0.26; O -2.35 0.00 1.46; In 0.59 0.32 2.70; O -2.35 -1.29 -1.00; O -2.54 1.56 -1.22; O 0.56 -3.30 -0.66", "imaginary_wavenumber_cm⁻¹": 889}, "end": {"hydrogen_is": "a hydroxyl", "hydrogen": [{"nearest_O_Å": 0.981, "next_O_Å": 1.88, "between_those_O_Å": 2.81, "nearest_O's_metals": "In at 2.06 Å (5 O), In at 2.19 Å (6 O)", "Bader_charge_e": 0.6}], "trapped_electrons": {"of_the_highest_filled_level": "Sn with 4 O has 23% (and gains 0.85 e), In with 5 O has 5% (and gains 0.14 e)", "closest_of_those_metals": "Sn–In at 2.90 Å, against 3.09 in the perfect film"}}, "end_over_the_start_eV": {"r²SCAN": -1.04, "HSE06": -0.9, "DD-PBE0": -0.89, "HISS": -0.52, "HSE06, relaxed": -0.89}, "barrier_eV": {"r²SCAN": 0.58, "HSE06": 0.75, "DD-PBE0": 0.75, "HISS": 1.09, "HSE06, relaxed": 0.77}, "barrier's_range_across_methods": {"eV": 0.51, "percent_of_their_mean": 64}, "zero-point_change_eV": -0.11, "rates": {"100 °C": {"prefactor_THz": 200.0, "log10_of_the_rate_per_second": {"r²SCAN": 6.5, "HSE06": 4.2, "DD-PBE0": 4.1, "HISS": -0.4, "HSE06, relaxed": 3.9}, "range_in_decades": 6.9, "H's_rate_over_D's": 2.3}, "250 °C": {"prefactor_THz": 88.0, "log10_of_the_rate_per_second": {"r²SCAN": 8.4, "HSE06": 6.7, "DD-PBE0": 6.7, "HISS": 3.4, "HSE06, relaxed": 6.5}, "range_in_decades": 4.9, "H's_rate_over_D's": 1.8}, "400 °C": {"prefactor_THz": 61.0, "log10_of_the_rate_per_second": {"r²SCAN": 9.4, "HSE06": 8.2, "DD-PBE0": 8.1, "HISS": 5.6, "HSE06, relaxed": 8.0}, "range_in_decades": 3.8, "H's_rate_over_D's": 1.6}}, "notes": ["At the end, in r²SCAN, the highest filled level lies over the conduction edge or within 0.3 eV of it, so in a larger cell the band may take its electrons."]}, {"hop": "from H on metal to a hydroxyl", "saddles_on_the_way": 2, "H_moves_Å": [1.57], "film's_change": {"furthest_move": "In by 0.79 Å", "move_over_0.5_Å": "3 In and 2 O", "bonds_broken": "3 In–O", "bonds_made": "2 In–O"}, "saddle": {"its_unstable_mode_moves_most": "H", "hydrogen": [{"nearest_O_Å": 1.499, "its_metals": "Sn at 1.90 Å (4 O), In at 2.19 Å (5 O)", "Bader_charge_e": -0.05}], "atoms_within_3.5_Å_of_the_moving_H_xyz": "H 0.00 0.00 0.00; O 0.43 0.98 -1.05; Sn -0.86 -1.32 1.05; In -1.60 0.41 -1.43; O 2.24 -0.51 1.13; In 1.77 1.88 0.31; O -2.68 -0.88 -0.09; O 0.27 -2.89 0.25; O 0.06 -1.05 2.83; In 2.32 -2.11 -0.27; O -1.32 -1.42 -2.48", "imaginary_wavenumber_cm⁻¹": 886}, "end": {"hydrogen_is": "a hydroxyl", "hydrogen": [{"nearest_O_Å": 0.974, "next_O_Å": 2.36, "between_those_O_Å": 3.07, "nearest_O's_metals": "In at 2.22 Å (5 O), In at 2.25 Å (5 O)", "Bader_charge_e": 0.54}], "trapped_electrons": {"of_the_highest_filled_level": "Sn with 4 O has 22% (and gains 0.87 e)"}}, "end_over_the_start_eV": {"r²SCAN": -0.32, "HSE06": -0.27, "DD-PBE0": -0.26, "HISS": 0.04, "HSE06, relaxed": -0.27}, "barrier_eV": {"r²SCAN": 0.62, "HSE06": 0.73, "DD-PBE0": 0.73, "HISS": 0.99, "HSE06, relaxed": 0.75}, "barrier's_range_across_methods": {"eV": 0.37, "percent_of_their_mean": 48}, "zero-point_change_eV": -0.12, "rates": {"100 °C": {"prefactor_THz": 1100.0, "log10_of_the_rate_per_second": {"r²SCAN": 6.6, "HSE06": 5.2, "DD-PBE0": 5.2, "HISS": 1.7, "HSE06, relaxed": 4.9}, "range_in_decades": 5.0, "H's_rate_over_D's": 2.5}, "250 °C": {"prefactor_THz": 450.0, "log10_of_the_rate_per_second": {"r²SCAN": 8.7, "HSE06": 7.7, "DD-PBE0": 7.6, "HISS": 5.1, "HSE06, relaxed": 7.4}, "range_in_decades": 3.5, "H's_rate_over_D's": 1.8}, "400 °C": {"prefactor_THz": 300.0, "log10_of_the_rate_per_second": {"r²SCAN": 9.8, "HSE06": 9.1, "DD-PBE0": 9.0, "HISS": 7.1, "HSE06, relaxed": 8.8}, "range_in_decades": 2.7, "H's_rate_over_D's": 1.6}}, "notes": ["At the end, in r²SCAN, the highest filled level lies over the conduction edge or within 0.3 eV of it, so in a larger cell the band may take its electrons."]}, {"hop": "H moves among the metals", "saddles_on_the_way": 2, "H_moves_Å": [2.61], "film's_change": {"furthest_move": "In by 0.82 Å", "move_over_0.5_Å": "2 In and 2 O", "bonds_broken": "4 In–O and 1 Zn–O", "bonds_made": "2 In–O"}, "saddle": {"its_unstable_mode_moves_most": "H", "hydrogen": [{"nearest_O_Å": 2.346, "its_metals": "Sn at 2.17 Å (5 O)", "Bader_charge_e": -0.45}], "atoms_within_3.5_Å_of_the_moving_H_xyz": "H 0.00 0.00 0.00; Sn -1.56 0.48 1.43; O -1.37 -1.49 1.18; O 0.21 0.90 2.32; O 0.41 2.36 -1.03; O -1.79 0.34 -1.98; Sn -0.01 -2.76 -0.03; In 1.69 -0.58 2.13; Zn -1.53 2.13 -1.10; In 2.79 0.33 -1.13; O -1.41 2.54 0.87; O -1.36 -2.34 -1.45; In -0.32 -1.08 -2.88; O 2.92 0.74 0.96; O 1.26 -2.56 1.45; O 1.65 -0.40 -2.73; In 0.68 3.18 0.83; In -3.12 -1.07 -1.00; O -3.43 0.50 0.38", "imaginary_wavenumber_cm⁻¹": 632}, "end": {"hydrogen_is": "H on metal", "hydrogen": [{"nearest_O_Å": 2.228, "its_metals": "Sn at 1.74 Å (5 O), Zn at 1.96 Å (4 O)", "Bader_charge_e": -0.37}]}, "end_over_the_start_eV": {"r²SCAN": 1.42, "HSE06": 1.41, "DD-PBE0": 1.42, "HISS": 1.48, "HSE06, relaxed": 1.45}, "barrier_eV": {"r²SCAN": 1.79, "HSE06": 1.83, "DD-PBE0": 1.83, "HISS": 1.98, "HSE06, relaxed": 1.84}, "barrier's_range_across_methods": {"eV": 0.2, "percent_of_their_mean": 11}, "zero-point_change_eV": -0.12, "rates": {"100 °C": {"prefactor_THz": 1700.0, "log10_of_the_rate_per_second": {"r²SCAN": -8.9, "HSE06": -9.5, "DD-PBE0": -9.5, "HISS": -11.5, "HSE06, relaxed": -9.6}, "range_in_decades": 2.7, "H's_rate_over_D's": 2.6}, "250 °C": {"prefactor_THz": 850.0, "log10_of_the_rate_per_second": {"r²SCAN": -2.3, "HSE06": -2.7, "DD-PBE0": -2.7, "HISS": -4.2, "HSE06, relaxed": -2.8}, "range_in_decades": 1.9, "H's_rate_over_D's": 2.0}, "400 °C": {"prefactor_THz": 620.0, "log10_of_the_rate_per_second": {"r²SCAN": 1.4, "HSE06": 1.1, "DD-PBE0": 1.1, "HISS": -0.1, "HSE06, relaxed": 1.0}, "range_in_decades": 1.5, "H's_rate_over_D's": 1.7}}}]}], "note_on_the_runs": "A run of rough relaxations has up to four, with the time of all and the steps of the longest.", "run_times": ["rough r²SCAN relaxations of a search, in our DFT code, 18 runs (150 atoms): 494 to 2,021 s each on 4 vCPUs (AMD EPYC, Intel Xeon).", "rough r²SCAN bands, with their saddles and descents, in our DFT code, 45 runs (150 atoms): 255 to 4,326 s each on 4 vCPUs (AMD EPYC, Intel Xeon).", "r²SCAN saddle search and single point, in our DFT code, 4 runs (150 atoms): 222 to 636 s each on 8 vCPUs (AMD EPYC, Intel Xeon).", "single points in HSE06, DD-PBE0, HISS, with the search for lower states, in our DFT code, 6 runs (150 atoms): 38 to 101 s each on one H100.", "HSE06 saddle search and single point, in our DFT code, 3 runs (150 atoms): 36 to 53 s each on one H100.", "r²SCAN relaxation and single point, in our DFT code, 3 runs (150 atoms): 205 to 602 s each on 8 vCPUs (AMD EPYC, Intel Xeon).", "HSE06 relaxation and single point, in our DFT code, 3 runs (150 atoms): 23 to 30 s each on one H100.", "the whole cell's rough r²SCAN force constants, by finite differences, in our DFT code, 4 runs (150 atoms): 137 to 180 s each on one H100."]}